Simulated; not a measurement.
{"material": "amorphous Si₆₀Ta₄₀ oxynitride with 31% N", "family": "silicate, aluminate and oxynitride glasses", "design": {"Al": 0, "Mg": 0, "Sr": 0, "La": 0, "Y": 0, "Sc": 0, "Ta": 40, "Ti": 0, "nitrogen": 31}, "nominal_atomic_percent": {"Si": 20.66, "Ta": 13.77, "O": 45.25, "N": 20.33}, "method": "One small cell of this glass, which a learned potential quenched from the melt. r²SCAN in the DFT code relaxed the atoms without spin, in a cell whose volume the potential had set, and HSE06 was run on the result. A gap lies between a cell's highest filled and lowest empty levels at Γ, so tail and defect states count. The formation energy is from the elements' crystals and O₂ and N₂ molecules, with no correction. The quench is many orders of magnitude faster than any real melt's, and the glass has no hydrogen or pores, so a deposited film may be denser or lighter. This composition may crystallise, unmix or lose nitrogen when it is really melted.", "check_against_measurements": "None of these values has been checked against measurements.", "atoms_in_the_cell": {"N": 17, "O": 38, "Si": 18, "Ta": 11}, "shows_crystalline_order": false, "formation_energy_ev_per_atom": -2.234, "r2scan_gap_ev": 2.18, "hse06_gap_ev": 3.1, "relaxation": {"converged": true, "steps": 11, "energy_change_ev": -0.461, "largest_force_left_ev_per_angstrom": 0.015}, "structure_from_the_learned_potential": {"cubic_cell_side_angstrom": 10.63, "positions_angstrom": {"N": [[3.908, 0.421, 6.105], [7.104, 7.795, 6.329], [5.324, 1.814, 0.37], [3.645, 0.141, 3.328], [7.876, 9.296, 8.833], [1.087, 0.2, 8.081], [10.272, 7.497, 8.625], [7.401, 5.964, 1.883], [4.927, 4.349, 2.187], [10.261, 3.694, 7.14], [2.696, 3.386, 0.288], [4.604, 2.761, 4.684], [2.645, 4.087, 2.993], [6.615, 4.807, 6.008], [4.556, 8.326, 5.067], [4.726, 7.401, 2.394], [0.288, 7.471, 0.637]], "O": [[0.39, 2.018, 10.225], [0.354, 3.818, 1.637], [7.055, 8.352, 3.755], [0.58, 9.517, 3.072], [7.357, 3.229, 1.62], [2.029, 9.284, 5.675], [6.141, 4.803, 10.524], [2.372, 0.642, 0.752], [7.994, 2.371, 6.315], [6.634, 6.232, 8.423], [10.233, 9.969, 10.123], [8.547, 8.138, 1.093], [10.201, 6.408, 2.821], [6.337, 9.16, 0.786], [8.708, 5.477, 10.017], [3.786, 8.687, 7.62], [1.142, 1.761, 3.116], [2.97, 5.995, 0.963], [4.319, 5.615, 4.516], [9.366, 1.349, 8.339], [7.897, 0.88, 0.608], [10.392, 1.379, 5.81], [6.376, 1.099, 2.804], [8.777, 6.155, 7.161], [9.756, 9.315, 6.398], [1.926, 8.694, 9.454], [0.407, 3.998, 4.465], [3.32, 2.262, 8.481], [4.208, 7.918, 10.243], [0.529, 4.664, 9.744], [2.277, 3.315, 6.152], [1.044, 5.637, 6.767], [2.512, 8.589, 1.555], [7.512, 3.756, 8.447], [3.972, 10.456, 9.481], [5.569, 2.588, 7.231], [2.347, 7.143, 3.724], [6.313, 10.311, 5.227]], "Si": [[9.473, 2.21, 6.93], [6.45, 4.565, 1.493], [3.637, 7.489, 1.064], [6.904, 3.442, 6.901], [0.003, 0.79, 9.222], [4.195, 4.153, 3.774], [3.342, 4.452, 1.441], [0.878, 4.137, 6.038], [6.262, 8.688, 5.173], [7.09, 6.14, 6.798], [3.493, 8.963, 9.189], [6.681, 1.755, 1.333], [1.105, 3.412, 3.096], [0.997, 3.446, 0.126], [3.977, 7.117, 3.979], [0.409, 8.418, 9.847], [3.62, 9.337, 6.135], [7.22, 5.044, 9.37]], "Ta": [[8.704, 8.244, 7.526], [1.999, 0.165, 2.489], [7.996, 9.724, 0.007], [10.394, 5.488, 8.188], [0.654, 10.414, 6.362], [3.827, 2.235, 6.632], [5.119, 0.9, 4.245], [6.61, 7.764, 2.078], [0.98, 7.754, 2.533], [3.682, 1.589, 10.247], [9.309, 6.349, 1.126]]}}, "structure_relaxed_by_dft": {"cubic_cell_side_angstrom": 10.63, "positions_angstrom": {"N": [[3.937, 0.412, 6.088], [7.141, 7.798, 6.33], [5.325, 1.912, 0.285], [3.685, 0.142, 3.248], [7.778, 9.335, 8.87], [1.099, 0.165, 8.099], [10.257, 7.501, 8.646], [7.371, 6.005, 1.884], [4.923, 4.354, 2.164], [10.267, 3.676, 7.115], [2.703, 3.349, 0.294], [4.621, 2.729, 4.659], [2.653, 4.072, 2.993], [6.678, 4.801, 6.034], [4.552, 8.317, 5.109], [4.693, 7.406, 2.412], [0.218, 7.475, 0.685]], "O": [[0.416, 2.023, 10.193], [0.363, 3.84, 1.597], [6.985, 8.31, 3.761], [0.58, 9.466, 3.087], [7.368, 3.284, 1.533], [2.015, 9.307, 5.686], [6.11, 4.919, 10.498], [2.342, 0.611, 0.731], [7.972, 2.35, 6.369], [6.838, 6.335, 8.43], [10.235, 9.971, 10.145], [8.488, 8.155, 1.147], [10.193, 6.44, 2.885], [6.321, 9.259, 0.83], [8.722, 5.481, 10.128], [3.753, 8.668, 7.642], [1.178, 1.748, 3.063], [2.932, 5.979, 0.992], [4.333, 5.592, 4.513], [9.375, 1.321, 8.354], [7.872, 0.902, 0.541], [10.381, 1.356, 5.853], [6.343, 1.189, 2.732], [8.881, 6.181, 7.081], [9.67, 9.336, 6.458], [1.924, 8.646, 9.528], [0.38, 3.964, 4.41], [3.283, 2.217, 8.451], [4.214, 7.876, 10.257], [0.586, 4.653, 9.653], [2.245, 3.216, 6.087], [1.104, 5.577, 6.677], [2.483, 8.559, 1.566], [7.532, 3.801, 8.485], [3.984, 10.415, 9.549], [5.564, 2.613, 7.265], [2.348, 7.151, 3.786], [6.34, 10.316, 5.192]], "Si": [[9.454, 2.195, 6.952], [6.43, 4.611, 1.449], [3.605, 7.458, 1.064], [6.907, 3.453, 6.954], [0.014, 0.78, 9.231], [4.213, 4.124, 3.76], [3.339, 4.422, 1.442], [0.871, 4.044, 5.975], [6.261, 8.703, 5.208], [7.173, 6.138, 6.775], [3.491, 8.949, 9.217], [6.68, 1.816, 1.254], [1.117, 3.399, 3.058], [1.019, 3.46, 0.081], [3.973, 7.096, 4.026], [0.397, 8.397, 9.879], [3.592, 9.35, 6.165], [7.266, 5.1, 9.396]], "Ta": [[8.672, 8.254, 7.608], [2.031, 0.148, 2.459], [7.978, 9.73, 0.021], [10.468, 5.488, 8.075], [0.607, 10.387, 6.406], [3.837, 2.216, 6.642], [5.141, 0.907, 4.186], [6.555, 7.797, 2.072], [0.982, 7.734, 2.587], [3.679, 1.593, 10.221], [9.284, 6.347, 1.201]]}}, "run_times": ["a learned potential's quench at 7 K/ps in LAMMPS, 4 melts to a run, 4 runs (398 to 401 atoms): 2,813 to 4,245 s each on 4 vCPUs (AMD EPYC, Intel Xeon).", "a learned potential's quench of 6 small cells in LAMMPS (81 atoms): 158 s on 4 vCPUs (Intel Xeon).", "r²SCAN relaxation, 6 runs (76 to 84 atoms): 27 to 79 s each on 16 vCPUs (AMD EPYC, Intel Xeon).", "r²SCAN single point, 6 runs (76 to 84 atoms): 7 to 15 s each on 16 vCPUs (AMD EPYC, Intel Xeon).", "HSE06 single point, 6 runs (76 to 84 atoms): 20 to 32 s each on 16 vCPUs (AMD EPYC, Intel Xeon)."]}